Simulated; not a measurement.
{"solid": "WO2", "about": "A crystal that was tested as a rival to conductors in their atomic layer deposition. It may be unstable, or no solid at these temperatures. It was relaxed from 2 structures of databases, of which the lowest goes on, with no shaking. No other forms were searched, so this needn't be the lowest or the usual one.", "method": "Plane-wave PAW DFT, with no Hubbard U or spin–orbit coupling. rev-vdW-DF2 made the structures, and the other functionals are single points on those. Each energy had a search for lower electronic states, and is extrapolated to no smearing. optB88-vdW is close kin to rev-vdW-DF2, so their agreement shows little, and RPBE has no dispersion, which leaves layered and molecular crystals strained or unbound. Every functional's thermal terms come from rev-vdW-DF2's harmonic phonons (by phonopy), at a fixed volume, with no electronic, magnetic or configurational entropy. Melting, sublimation and other changes of phase are ignored.", "lab_check": "This sort of solid hasn't been checked against measurements here.", "formation_in_eV_an_atom": {"from": "solid W and O₂ as an ideal gas at 1 bar", "static_energy": {"rev-vdW-DF2": -2.081, "r²SCAN+rVV10": -2.149, "optB88-vdW": -2.177, "RPBE": -1.712}, "agreement_on_that": "The methods agree on the sign, and range over 0.47 eV an atom, or 23% of their mean.", "enthalpy_at_298_K": {"rev-vdW-DF2": -2.067, "r²SCAN+rVV10": -2.134, "optB88-vdW": -2.163, "RPBE": -1.698}, "free_energy_at_200_°C": {"rev-vdW-DF2": -1.759, "r²SCAN+rVV10": -1.827, "optB88-vdW": -1.855, "RPBE": -1.39}, "free_energy_at_300_°C": {"rev-vdW-DF2": -1.696, "r²SCAN+rVV10": -1.763, "optB88-vdW": -1.792, "RPBE": -1.327}, "free_energy_at_400_°C": {"rev-vdW-DF2": -1.633, "r²SCAN+rVV10": -1.7, "optB88-vdW": -1.729, "RPBE": -1.264}}, "in_rev-vdW-DF2": {"space_group": "Pnma (62)", "volume_in_Å³_an_atom": 10.96, "shortest_distances_in_Å": {"O–O": 2.652, "O–W": 1.986, "W–W": 2.54}, "structure": {"cell": {"a_Å": 9.736, "b_Å": 8.473, "c_Å": 4.783, "alpha": 90.0, "beta": 90.0, "gamma": 90.0}, "fractional_positions": "W 0.6347 0.7500 0.4802; W 0.6334 0.3999 0.9923; W 0.3653 0.2500 0.5198; W 0.3666 0.8999 0.0077; W 0.6334 0.1001 0.9923; W 0.3666 0.6001 0.0077; W 0.1334 0.3999 0.5077; W 0.8666 0.6001 0.4923; W 0.8653 0.2500 0.9802; W 0.1334 0.1001 0.5077; W 0.8666 0.8999 0.4923; W 0.1347 0.7500 0.0198; O 0.2940 0.7500 0.3044; O 0.9557 0.0864 0.7241; O 0.9596 0.7500 0.7556; O 0.4557 0.4136 0.7759; O 0.4557 0.0864 0.7759; O 0.3004 0.4271 0.2739; O 0.0443 0.9136 0.2759; O 0.5443 0.9136 0.2241; O 0.8004 0.0729 0.2261; O 0.0404 0.2500 0.2444; O 0.7060 0.2500 0.6956; O 0.5404 0.2500 0.2556; O 0.6996 0.5729 0.7261; O 0.3004 0.0729 0.2739; O 0.4596 0.7500 0.7444; O 0.1996 0.5729 0.7739; O 0.1996 0.9271 0.7739; O 0.0443 0.5864 0.2759; O 0.5443 0.5864 0.2241; O 0.2060 0.2500 0.8044; O 0.9557 0.4136 0.7241; O 0.7940 0.7500 0.1956; O 0.8004 0.4271 0.2261; O 0.6996 0.9271 0.7261"}, "other_forms": [{"space_group": "P2_1/c (14)", "higher_by_eV_an_atom": 0.003}], "phonons": {"atoms_in_the_supercell": 72, "highest_in_cm⁻¹_with_no_LO–TO_splitting": 800, "zero_point_energy_in_eV_an_atom": 0.074, "entropy_at_298_K_in_J/K_a_mole_of_formula_units": 50.1}}, "Kohn–Sham_gap_in_eV_on_the_k-mesh,_which_can_miss_the_band_edges_or_a_crossing": {"rev-vdW-DF2": 0.58, "r²SCAN+rVV10": 0.79, "optB88-vdW": 0.6, "RPBE": 0.61}, "run_times": ["rev-vdW-DF2 relaxation of a crystal, 2 runs (12 to 36 atoms): 10 to 14 s each on 16 vCPUs (AMD EPYC).", "rev-vdW-DF2 single point, with a search for lower electronic states, 2 runs (12 to 36 atoms): 13 to 35 s each on 16 vCPUs (AMD EPYC).", "r²SCAN+rVV10 single point, with a search for lower electronic states (36 atoms): 73 s on 16 vCPUs (AMD EPYC).", "optB88-vdW single point, with a search for lower electronic states (36 atoms): 35 s on 16 vCPUs (AMD EPYC).", "RPBE single point, with a search for lower electronic states (36 atoms): 29 s on 16 vCPUs (AMD EPYC).", "rev-vdW-DF2 forces for phonopy's finite displacements, in the DFT code (72 atoms): 178 s on 16 vCPUs (AMD EPYC)."]}